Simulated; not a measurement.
{"property": "how strain changes a point defect's energies", "host": "α-Al2O3", "formula": "Al2O3", "defect": "As on a site of Al", "symbol": "As_Al", "method": "Plane-wave PAW DFT, in a supercell of 190 sites with one k-point away from Γ, Gaussian smearing of 0.01 eV and no symmetry, at 0 K and without vibrations, dispersion or spin–orbit coupling. Each charge starts from its own lowest site, structure and spin, which a search of many sites, rebonded shapes and random moves had found in r²SCAN and HSE06, without strain. HSE06 relaxed the atoms to 0.005 eV/Å without strain, and to 0.01 at each strain of the series. DD-r²SCAN and r²SCAN each moved the atoms again, without strain. Each method has its own lattice and elastic constants, and its cutoff's middle is 510 eV in HSE06, 570 eV in DD-r²SCAN and 570 eV in r²SCAN. DD-r²SCAN is a dielectric-dependent global hybrid on r²SCAN, whose 32.2% of exact exchange is the inverse of r²SCAN's optical permittivity. G₀W₀ gives only the slope of the host's gap, on r²SCAN's orbitals and lattice and among 4×4×4 k-points. Each relaxed cell was searched for lower electronic states, with an open shell's net spin held. A strained one starts from the unstrained structure and magnetic order, so another form may come lower under strain. Dipoles come from the stress less the perfect supercell's, averaged over the defect's own symmetry. Charged formation energies have Kumagai and Oba's correction, with r²SCAN's static permittivity and its slope in the strain. Their dipoles take the band edge's own slope, in place of the program's estimated offset.", "known_error": "Against measurements, and as a share of their mean size, HSE06 missed the volumes of 12 dopants in Si, Ge, GaAs and diamond by 20% on average, the pressure shifts of 16 levels in Si, Ge, GaAs and InP by 19%, and the traceless dipoles of 6 defects in Si and diamond by 26%, with every clear sign right. Most of those levels' shifts are largely the band's own. No other host was checked, and so no oxide or nitride.", "definitions": "Strain and stress are positive in tension. The conventional cell's a lies along x and its b in the plane of x and y, and tensors are listed as xx, yy, zz, yz, xz and xy. The elastic dipole is minus the formation energy's slope in the strain, with the atoms' chemical potentials fixed. The relaxation volume is that energy's slope in the pressure, where 1 Å³ is 6.24 meV/GPa. It's the crystal's change of volume at a fixed number of sites. An atom's listed neighbours are only its nearest, and may leave out bonds that are over about a tenth longer. A charged defect's values depend on where its electrons go, and have the Fermi level tied to the valence band's top unless they name the conduction band. Where a strain splits either edge, dipoles and slopes take its mean, while the series takes the highest valence state and the lowest conduction one. Under biaxial strain the crystal is a film on the named plane with a free face, and under uniaxial stress a bar along the named direction with free sides, both by linear elasticity. The values hold only for the printed form and its copies under the host's symmetry. Any form on an unlike site or along an unlike bond wasn't strained, though it can lie close in energy and have slopes of the other sign.", "notes": ["By the search it can also take the charge -4 and -2, at which it wasn't strained.", "All the methods share a supercell and k-point that needn't have the host's symmetry. Where an unpaired electron has nearly equal orbitals to choose from, that can pick one or turn the dipole."], "host_crystal": {"space_group": "R-3c", "a_b_c_Å": {"HSE06": [4.753, 4.753, 12.98], "DD-r²SCAN": [4.719, 4.719, 12.89], "r²SCAN": [4.759, 4.759, 12.996]}, "volume_per_atom_Å3": {"HSE06": 8.46, "DD-r²SCAN": 8.29, "r²SCAN": 8.5}, "bulk_modulus_GPa": {"HSE06": 258, "DD-r²SCAN": 277, "r²SCAN": 255}, "elastic_constants_in_HSE06_GPa": {"C11": 500, "C12": 166, "C13": 121, "C14": 21, "C24": -21, "C33": 503, "C44": 150, "C56": 21, "C66": 167}, "band_gap_eV": {"HSE06": 8.17, "DD-r²SCAN": 10.51, "r²SCAN": 7.15}, "gap_under_pressure_meV_per_GPa": {"HSE06": 51.3, "DD-r²SCAN": 50.2, "r²SCAN": 49.6, "G₀W₀": 56.8}, "dipole_to_add_per_unit_charge_for_the_conduction_band_in_HSE06_eV": [17.6, 17.6, 5.3, 0.0, 0.0, 0.0]}, "states": [{"charge": 2, "net_spin_μB": 0, "structure_in_HSE06": {"point_group_within_0.1_Å": "3", "in_words": "One As has 6 O at 1.79 to 1.88 Å, and lies on a site of Al, which in the perfect crystal has 6 neighbours at a mean 1.91 Å.", "nearest_atoms_Å": ["As 0.00 0.00 0.00", "O -0.73 1.40 0.85", "O -0.85 -1.33 0.85", "O 1.58 -0.07 0.85", "O 0.73 -1.22 -1.23", "O -1.42 -0.02 -1.23", "O 0.69 1.24 -1.23"]}, "Bader_charges_and_volumes_in_HSE06": "As +2.96 e and 5.7 Å³; the perfect host's Al +2.59 e and 3.1 Å³; the perfect host's O -1.72 e and 12.0 Å³", "elastic_dipole_eV": {"HSE06": [-1.6, -1.6, 14.7, 0.0, 0.0, 0.0], "DD-r²SCAN": [-2.2, -2.2, 14.5, 0.0, 0.0, 0.0], "r²SCAN": [-1.0, -1.0, 15.3, 0.0, 0.0, 0.0]}, "relaxation_volume_Å3": {"HSE06": 2.6, "DD-r²SCAN": 2.2, "r²SCAN": 3.0}, "relaxation_volume_with_the_Fermi_level_at_the_conduction_band_Å3": {"HSE06": 19.0, "DD-r²SCAN": 18.3, "r²SCAN": 18.9}, "slopes_of_the_formation_energy": {"meV_per_%_of_biaxial_strain": {"(0 0 1)": {"HSE06": 102, "DD-r²SCAN": 114, "r²SCAN": 93}}, "meV_per_%_of_strain_under_uniaxial_stress": {"[1 0 0]": {"HSE06": 36, "DD-r²SCAN": 40, "r²SCAN": 33}}}}, {"charge": 0, "net_spin_μB": 0, "structure_in_HSE06": {"point_group_within_0.1_Å": "3", "in_words": "One As has 6 O at 2.03 to 2.12 Å, and lies on a site of Al, which in the perfect crystal has 6 neighbours at a mean 1.91 Å.", "nearest_atoms_Å": ["As 0.00 0.00 0.00", "O -1.87 -0.12 0.78", "O 1.04 -1.56 0.78", "O 0.83 1.68 0.78", "O -0.72 1.33 -1.48", "O -0.79 -1.29 -1.48", "O 1.51 -0.04 -1.48"]}, "Bader_charges_and_volumes_in_HSE06": "As +1.86 e and 9.9 Å³", "elastic_dipole_eV": {"HSE06": [16.7, 16.7, 11.7, 0.0, 0.0, 0.0], "DD-r²SCAN": [18.1, 18.1, 11.3, 0.0, 0.0, 0.0], "r²SCAN": [16.7, 16.7, 11.9, 0.0, 0.0, 0.0]}, "relaxation_volume_Å3": {"HSE06": 9.3, "DD-r²SCAN": 9.1, "r²SCAN": 9.4}, "slopes_of_the_formation_energy": {"meV_per_%_of_biaxial_strain": {"(0 0 1)": {"HSE06": -277, "DD-r²SCAN": -308, "r²SCAN": -278}}, "meV_per_%_of_strain_under_uniaxial_stress": {"[1 0 0]": {"HSE06": -97, "DD-r²SCAN": -109, "r²SCAN": -98}}}}, {"charge": -1, "net_spin_μB": 1, "structure_in_HSE06": {"point_group_within_0.04_Å": "3", "in_words": "One As has 3 O at 1.97 Å, and lies 0.62 Å from a site of Al, which in the perfect crystal has 6 neighbours at a mean 1.91 Å. The host's other largest moves are O by 0.31 Å, O by 0.31 Å and O by 0.31 Å. The largest moments, in μB, are 0.59 on As.", "nearest_atoms_Å": ["As 0.00 0.00 0.00", "O -1.96 -0.11 0.23", "O 1.07 -1.64 0.23", "O 0.88 1.75 0.23"]}, "Bader_charges_and_volumes_in_HSE06": "As +1.28 e and 12.4 Å³", "elastic_dipole_eV": {"HSE06": [26.6, 26.6, 9.6, 0.0, 0.0, 0.0], "DD-r²SCAN": [28.1, 28.1, 10.6, 0.0, 0.0, 0.0], "r²SCAN": [26.5, 26.5, 9.7, 0.0, 0.0, 0.0]}, "relaxation_volume_Å3": {"HSE06": 12.8, "DD-r²SCAN": 12.7, "r²SCAN": 12.9}, "relaxation_volume_with_the_Fermi_level_at_the_conduction_band_Å3": {"HSE06": 4.5, "DD-r²SCAN": 4.6, "r²SCAN": 4.9}, "slopes_of_the_formation_energy": {"meV_per_%_of_biaxial_strain": {"(0 0 1)": {"HSE06": -485, "DD-r²SCAN": -511, "r²SCAN": -485}}, "meV_per_%_of_strain_under_uniaxial_stress": {"[1 0 0]": {"HSE06": -170, "DD-r²SCAN": -180, "r²SCAN": -171}}}}], "levels": [{"transition": "(+2/0)", "above_the_valence_band_eV": {"HSE06": 3.75, "DD-r²SCAN": 5.08, "r²SCAN": 2.85}, "growth_of_its_distance_from_the_valence_band_meV_per_GPa": {"HSE06": 21, "DD-r²SCAN": 22, "r²SCAN": 20}, "growth_of_its_distance_from_the_conduction_band_meV_per_GPa": {"HSE06": 31, "DD-r²SCAN": 29, "r²SCAN": 30}}, {"transition": "(0/-1)", "above_the_valence_band_eV": {"HSE06": 6.08, "DD-r²SCAN": 7.06, "r²SCAN": 5.23}, "growth_of_its_distance_from_the_valence_band_meV_per_GPa": {"HSE06": 22, "DD-r²SCAN": 22, "r²SCAN": 22}, "growth_of_its_distance_from_the_conduction_band_meV_per_GPa": {"HSE06": 29, "DD-r²SCAN": 28, "r²SCAN": 28}}], "agreement_of_the_methods": "Each of the defect's volumes and slopes has 3 methods. Of the 15 that aren't close to zero, they agree on every sign, and their range is a median 6% of the largest size. They agree on the order of the charges' volumes. With r²SCAN in a supercell of 380 sites with its own shape and k-point, the relaxation volume of the charge +2 is 3.0 Å³ against 3.0, which differs by 0% of the host's volume per atom. Its dipole's components change by up to 0.0 eV and its principal values by 0.0, of at most 15.3. With r²SCAN in a supercell of 380 sites with its own shape and k-point, the relaxation volume of the charge 0 is 9.4 Å³ against 9.4, which differs by 0% of the host's volume per atom. Its dipole's components change by up to 0.1 eV and its principal values by 0.1, of at most 16.7. With r²SCAN in a supercell of 380 sites with its own shape and k-point, the relaxation volume of the charge -1 is 12.9 Å³ against 12.9, which differs by 0% of the host's volume per atom. Its dipole's components change by up to 0.2 eV and its principal values by 0.2, of at most 26.5.", "series_in_HSE06": {"hydrostatic_pressure": {"volume_change_%": [-1.5, 0.0, 1.5], "pressure_GPa": [3.99, 0.0, -3.74], "band_gap_eV": [8.369, 8.17, 7.973], "charge_+2": {"change_in_formation_energy_meV": [66, 0, -64], "the_same_at_the_conduction_band_meV": [464, 0, -459], "mean_distance_from_As_to_its_6_nearest_O_Å": [1.829, 1.835, 1.841]}, "charge_0": {"change_in_formation_energy_meV": [226, 0, -220], "mean_distance_from_As_to_its_6_nearest_O_Å": [2.064, 2.073, 2.081]}, "charge_-1": {"change_in_formation_energy_meV": [309, 0, -305], "mean_distance_from_As_to_its_3_nearest_O_Å": [1.966, 1.974, 1.981]}, "(+2/0)_above_the_valence_band_eV": [3.825, 3.745, 3.667], "(0/-1)_above_the_valence_band_eV": [6.162, 6.079, 5.994]}, "biaxial_strain_on_(0 0 1)": {"strain_%": [-2.0, -1.0, 0.0, 1.0, 2.0], "stress_GPa": [-13.01, -6.29, 0.0, 5.88, 11.37], "volume_change_per_unit_strain": 1.52, "band_gap_eV": [8.594, 8.408, 8.17, 7.843, 7.519], "rise_of_the_valence_top_beyond_its_mean_slope_meV": [222, 88, 0, -2, -6], "charge_+2": {"change_in_formation_energy_meV": [242, 74, 0, 98, 191], "the_same_at_the_conduction_band_meV": [1090, 550, 0, -556, -1111], "mean_distance_from_As_to_its_6_nearest_O_Å": [1.822, 1.829, 1.835, 1.842, 1.849]}, "charge_0": {"change_in_formation_energy_meV": [540, 275, 0, -278, -557], "mean_distance_from_As_to_its_6_nearest_O_Å": [2.059, 2.066, 2.073, 2.08, 2.088]}, "charge_-1": {"change_in_formation_energy_meV": [757, 399, 0, -480, -950], "mean_distance_from_As_to_its_3_nearest_O_Å": [1.947, 1.961, 1.974, 1.987, 2.0]}, "(+2/0)_above_the_valence_band_eV": [3.894, 3.846, 3.745, 3.557, 3.371], "(0/-1)_above_the_valence_band_eV": [6.295, 6.203, 6.079, 5.877, 5.685]}, "uniaxial_stress_along_[1 0 0]": {"strain_%": [-1.0, 0.0, 1.0], "stress_GPa": [-4.3, 0.0, 4.23], "volume_change_per_unit_strain": 0.53, "band_gap_eV": [8.242, 8.17, 8.053], "rise_of_the_valence_top_beyond_its_mean_slope_meV": [40, 0, 0], "charge_+2": {"change_in_formation_energy_meV": [44, 0, 34], "the_same_at_the_conduction_band_meV": [188, 0, -200], "mean_distance_from_As_to_its_6_nearest_O_Å": [1.833, 1.835, 1.838]}, "charge_0": {"change_in_formation_energy_meV": [93, 0, -102], "mean_distance_from_As_to_its_6_nearest_O_Å": [2.07, 2.073, 2.076]}, "charge_-1": {"change_in_formation_energy_meV": [125, 0, -174], "mean_distance_from_As_to_its_3_nearest_O_Å": [1.969, 1.974, 1.978]}, "(+2/0)_above_the_valence_band_eV": [3.77, 3.745, 3.677], "(0/-1)_above_the_valence_band_eV": [6.111, 6.079, 6.006]}}, "run_times": ["HSE06 relaxation and search for lower states of the perfect supercell, in the DFT code (190 atoms): 35 s on one H200.", "HSE06 relaxation and search for lower states, in the DFT code, 3 runs (190 atoms): 23 to 29 s each on one H200.", "HSE06 relaxations and searches for lower states under strain of the perfect supercell, in the DFT code (190 atoms): 43 s on one H100.", "HSE06 relaxations and searches for lower states under strain of the perfect supercell, in the DFT code, 2 runs (190 atoms): 41 to 74 s each on one H200.", "HSE06 relaxations and searches for lower states under strain, in the DFT code, 2 runs (190 atoms): 151 to 160 s each on one H200.", "HSE06 relaxations and searches for lower states under strain, in the DFT code (190 atoms): 138 s on one H100.", "DD-r²SCAN relaxation and search for lower states of the perfect supercell, in the DFT code (190 atoms): 36 s on one H200.", "DD-r²SCAN relaxation and search for lower states, in the DFT code, 3 runs (190 atoms): 32 to 52 s each on one H200.", "r²SCAN relaxation and search for lower states of the perfect supercell, in the DFT code (190 atoms): 118 s on 8 vCPUs (AMD EPYC).", "r²SCAN relaxation and search for lower states, in the DFT code, 3 runs (190 atoms): 95 to 189 s each on 8 vCPUs (AMD EPYC).", "r²SCAN relaxation and search for lower states of the perfect supercell, in the DFT code (380 atoms): 206 s on 16 vCPUs (AMD EPYC).", "r²SCAN relaxation and search for lower states, in the DFT code, 3 runs (380 atoms): 248 to 417 s each on 16 vCPUs (AMD EPYC)."]}